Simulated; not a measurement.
{"formula": "RaSeCl", "space_group": "Immm", "property": "effective masses", "method": {"name": "r²SCAN+rVV10 without spin–orbit coupling or phonons, as the bare bands' conductivity masses, averaged over each edge's carriers at 300 K", "program": "The DFT code and BoltzTraP2 26.3.1", "known_error": "In our tests against HSE06 with spin–orbit coupling, r²SCAN's mean masses were 8% off for the electrons of 12 semiconductors and 13% off for the holes of nine, which were mostly too light."}, "notes": ["A carrier's mass is the harmonic mean over directions.", "The distance to the next band is the least at one k-point, among the states within 0.1 eV of the edge.", "Spin–orbit coupling on its heavy atoms can change the masses markedly.", "Values are capped at 50 mₑ. A heavier mass is only rough, and the interpolation's noise can make it far too light.", "Coordinates of k are in the reciprocal axes of the conventional cell.", "The remaining notes are on the crystal's structure and ground state.", "Nearly all the compounds of Ra from which the hull is built are copies of like elements' compounds, so a missing competing phase is likelier than usual.", "The gap in r²SCAN+rVV10 is typically 20 to 30% too narrow, by our tests."], "values": {"electron_mass_mₑ": 0.4, "electron_masses_by_direction_mₑ": {"along b": 0.14, "along a": 4.9, "along c": "over 50"}, "electron_density_of_states_mass_mₑ": 2.5, "effective_density_of_conduction_states_at_300_K_per_cm3": 9.7e+19, "conduction_bottom_at": "near k = (0, 0.5, 0)", "distance_to_the_next_conduction_band_eV": 1.52, "hole_mass_mₑ": 1.7, "hole_masses_by_direction_mₑ": {"along b": 0.85, "along a": 1.8, "along c": "over 50"}, "hole_density_of_states_mass_mₑ": 3.6, "effective_density_of_valence_states_at_300_K_per_cm3": 1.7e+20, "valence_top_at": "zone-boundary point k = (0, 0, 1)", "distance_to_the_next_valence_band_eV": 0.02}, "structure": {"cell": {"a": 4.745, "b": 5.83, "c": 15.653}, "sites": [["Ra", "4i", 0, 0, 0.3615], ["Se", "4g", 0, 0.2926, 0], ["Cl", "4j", 0.5, 0, 0.2233]], "relaxed_in": "r²SCAN+rVV10", "starting_structure": "a guess, made by putting other elements into another crystal's structure, with its cell estimated from like compounds, by learned potentials and a fit to DFT's volumes"}, "ground_state": {"method": "r²SCAN+rVV10", "program": "dft", "energy_above_hull_meV_per_atom": 39, "magnetic_order": "none"}, "notes_on_the_results": {"notes": ["Electrons, whose edge lies at a point near k = (0, 0.5, 0): 0.14 mₑ along b, 4.89 along a and 550 along c, with a harmonic mean of 0.40. Their density-of-states mass, with all bands and valleys, is 2.46 mₑ. At the edge's own wavevector, the next band lies 1.65 eV higher. Among the states within 0.1 eV of the edge, that vertical distance falls to about 1.52 eV.", "Holes, whose edge lies at the zone-boundary point k = (0, 0, 1): 0.85 mₑ along b, 1.77 along a and 260 along c, with a harmonic mean of 1.73. Their density-of-states mass, with all bands and valleys, is 3.56 mₑ. At the edge's own wavevector, the next band lies 0.04 eV lower. Among the states within 0.1 eV of the edge, that vertical distance falls to about 0.02 eV."]}, "run_times": {"this_property": ["r²SCAN+rVV10 single point with band energies (6 atoms, 48 k-points, bands at 48 k-points): 20 s on 4 vCPUs (Intel Xeon).", "r²SCAN+rVV10 single point with band energies, 5 runs (6 atoms, 48 k-points): from 17 s (bands at 258 k-points) to 37 s (bands at 320 k-points) on 16 vCPUs (Intel Xeon), summing to 2.1 min.", "BoltzTraP2, band interpolation and Boltzmann transport (6 atoms, 3 bands, 772 irreducible k-points): 19 s on 4 vCPUs (AMD EPYC).", "Together these used 36 vCPU-minutes."]}}